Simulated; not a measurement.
{"material": "P4₃2₁2 Y₂Ge₂O₇(100) on C2/c Y₂SiO₅(10-1)", "family": "junctions of semiconductors and insulators", "design": {"substrate": "Y2SiO5", "film": "Y2Ge2O7", "fit": 1}, "method": "One abrupt interface between two stoichiometric slabs in vacuum, at 0 K, with the film strained to the substrate. Indices are on the axes of each space group's standard setting. Each crystal was relaxed beforehand in r²SCAN+rVV10 in VASP. The learned potential PET-MAD ranked its faces and endings, and with D3 chose the arrangement, and but for magnetic metals and some other magnets set the film's thinning and inner displacements and each slab's far face, which DFT holds as they are. r²SCAN+rVV10 in our DFT code (PAW, 480 eV, dipole correction) relaxed up to 6 Å on each side of the interface, and the same atoms of each slab alone, for up to three pairs of endings. The values are those of the pair with the highest work of separation less the cost of its two cuts, which is the potential's less what the bare slabs gain in DFT. That pair's bare film is then compared, by its shape, with a table, made once beforehand, of the substrates that this library's calculations relaxed for the same cut of its face. Here the most like of them lies clearly above the lowest in a cell that tiles this one, of those with no more paired anions. So the film is also started from that lowest slab, strained to fit, and relaxed and run in the same way as the search's. It ends 0.10 J/m² lower, so the work of separation, the film's bare levels and the dipole are that film's. The field that carries the film's band edges to the interface in the joined cell is still fitted with the search's own film. Band edges are those of the unstrained bulk crystals in HSE06, plus any spin–orbit shift, lined up by the atoms' potentials in each slab's middle, and followed to the interface along any field there. The spin–orbit shifts of Y₂SiO₅ and Y₂Ge₂O₇ are from r²SCAN in VASP.", "check_against_measurements": {"summary": "The valence offsets were compared with published measurements on 103 pairs, whatever face was measured, and the conduction offsets on 40, many of them derived from measured gaps. They were 0.91 and 0.93 eV off (root mean square). Half of the valence offsets were within 0.38 eV, but 19 missed by over 1 eV, and the worst by 3.9 eV. Sorted afterwards, those with a face that is said to be made neutral by a partly filled plane, or with a warning of a field, did no better than predicting no change, and those with a gap of over 6 eV were about 1.2 eV off. The work and the dipole are unchecked. About a fifth of the library was added after this comparison: most of its magnets, ordered alloys and semimetals, every crystal of over 24 atoms, and those with Pr, Nd or a noble gas.", "properties": {"valence offset": {"bar": "missed, with a mean error in a change of 0.92 eV, against a bar of 0.35 and 1.76 for predicting no change", "least_change_taken_as_resolved": "0.95 eV"}, "conduction offset": {"bar": "missed, with a mean error in a change of 0.70 eV, against a bar of 0.35 and 1.42 for predicting no change", "least_change_taken_as_resolved": "0.95 eV"}}}, "known_limit": "Our DFT code often warns that a k-mesh, which is shifted off Γ, lacks the crystal's symmetry. For 107 bulk crystals with that warning, the HSE06 gaps were within 0.1 eV of VASP's. Its effect on the slabs is untested.", "warnings": ["Only those faces of Y₂SiO₅ that have small cells were tried, so it may have one of lower energy.", "Only those faces of Y₂Ge₂O₇ that have small cells were tried, so it may have one of lower energy.", "Nothing tests how far the two crystals would react in time, or whether this interface could be grown. Other faces, endings or oxygen contents can give very different values."], "caution": "Some of these results are doubtful; see the notes after them.", "substrate": {"formula": "Y2SiO5", "space_group": "C2/c", "lattice_lengths_A": [14.412, 6.704, 10.377], "face": "(10-1)", "cells_in_the_ending": 1, "outer_planes_before_relaxing": "O₂, Y₂O₂ at 0.4 Å, Si₂O₂ at 1.2 Å, Y₂O₂ at 1.8 Å", "on_the_relaxed_bare_face": "each element's outermost atom lies at a depth of 0.0 Å for O, 0.6 Å for Y and 1.1 Å for Si", "hse06_gap_eV": 6.56, "r2scan_rvv10_gap_without_spin_orbit_coupling_eV": 5.42, "spin_orbit_coupling_included": true, "bare_ionisation_energy_eV": 7.17, "bare_electron_affinity_eV": 0.61}, "film": {"formula": "Y2Ge2O7", "space_group": "P4_32_12", "lattice_lengths_A": [6.799, 6.799, 12.379], "face": "(100)", "cells_in_the_ending": 1, "outer_planes_before_relaxing": "O₂, O at 1.0 Å, Y₂GeO at 1.3 Å, GeO₂ at 1.8 Å (the cut goes through a plane of Y₂GeO₄, and leaves it partly filled, with O₂)", "on_the_relaxed_bare_face": "each element's outermost atom lies at a depth of 0.0 Å for O, 0.6 Å for Y and 1.0 Å for Ge", "note": "The lattice lengths are the unstrained crystal's, and the bare levels the strained film's.", "hse06_gap_eV": 5.83, "r2scan_rvv10_gap_without_spin_orbit_coupling_eV": 4.65, "spin_orbit_coupling_included": true, "bare_ionisation_energy_eV": 8.07, "bare_electron_affinity_eV": 2.24}, "fit": "1 cell of Y₂Ge₂O₇(100) on 1 of Y₂SiO₅(10-1), with [010] along [010], in 83.7 Å² and 260 atoms; the film is strained by +0.9% and −1.4% in the plane and +0.4% along its normal", "values": {"valence_offset_eV": -0.87, "conduction_offset_eV": -1.6, "work_of_separation_J_per_m2": 1.58, "shortest_distance_across_A": 1.9, "interface_dipole_eV": 0.03, "alignment": "staggered (type II), with the lower conduction edge in Y₂Ge₂O₇ and the higher valence edge in Y₂SiO₅"}, "standard_errors": {}, "definitions": {"valence_offset_eV": "The film's valence edge less the substrate's.", "conduction_offset_eV": "The film's conduction edge less the substrate's.", "work_of_separation_J_per_m2": "The energy to part the interface into two relaxed slabs, with the film still strained.", "shortest_distance_across_A": "The shortest distance between an atom of the substrate and one of the film.", "interface_dipole_eV": "How far joining raises the film's levels against the substrate's, from where a common vacuum level puts them."}, "search": ["the learned potential PET-MAD, with D3's dispersion, relaxed 32 placings of 2 pairs of endings, and has a work of separation of 1.73 J/m² for this one, against its own bare slabs", "Y₂SiO₅ ends, before relaxing and in one cell of its face, in O₂, Y₂O₂ at 0.4 Å, Si₂O₂ at 1.2 Å, Y₂O₂ at 1.8 Å", "Y₂Ge₂O₇ ends, before relaxing and in one cell of its face, in O₂, O at 1.0 Å, Y₂GeO at 1.3 Å, GeO₂ at 1.8 Å (the cut goes through a plane of Y₂GeO₄, and leaves it partly filled, with O₂)", "Y₂Ge₂O₇ is chiral, and the search may have laid it in either hand"], "other_endings": ["with Y₂SiO₅ ending in O₄, Y₂ at 0.4 Å, Si₂O₂ at 1.0 Å, Y₂O₂ at 1.7 Å, the search's own cells rank 0.25 J/m² behind in the same DFT, and that pair was taken no further"], "bonding": "shortest distance across 1.90 Å (Ge–O, the film's atom first); contacts within 1.17 times their covalent radii and 0.7 Å of both atoms' shortest: Ge–O 1.2 per nm² at 1.90 Å, Y–O 4.8 per nm² at 2.29–2.78 Å, O–Y 6.0 per nm² at 2.29–2.50 Å", "structure": {"cell_A": [[6.704, 0.0, 0.0], [0.0, 12.488, 0.0], [0.0, 0.0, 56.0]], "symbols": "O O O O Y Y Si Si O O Y Y O O O O O O O O Y Y O O Si Si Y Y O O O O O O O O Y Y Si Si O O Y Y O O O O O O O O Y Y O O Si Si Y Y O O O O O O O O Y Y Si Si O O Y Y O O O O O O O O Y Y O O Si Si Y Y O O O O O O O O Y Y Si Si O O Y Y O O O O O O O O Y Y O O Si Si Y Y O O O O O O O Ge Y O Y Ge O O O O O O Ge Y O Y Ge O O O O O O Ge Y O Y Ge O O O O O O Ge Y O Y Ge O O O O O O Ge Y O Y Ge O O O O O O Ge Y O Y Ge O O O O O O Ge Y O Y Ge O O O O O O Ge Y O Y Ge O O O O O O Ge Y O Y Ge O O O O O O Ge Y O Y Ge O O O O O O Ge Y O Y Ge O O O O O O Ge Y O Y Ge O O O", "substrate_atoms": 128, "positions_from_the_learned_potential_A": [[6.11, 12.44, 7.24], [3.95, 6.2, 7.24], [1.37, 5.32, 7.68], [1.98, 11.56, 7.68], [4.15, 11.78, 7.82], [5.9, 5.54, 7.83], [2.78, 5.9, 8.31], [0.57, 12.14, 8.31], [6.0, 3.56, 8.43], [4.06, 9.8, 8.44], [1.89, 9.42, 8.94], [1.46, 3.18, 8.94], [3.22, 4.62, 9.25], [0.14, 10.86, 9.26], [2.46, 7.21, 9.25], [0.9, 0.96, 9.25], [4.38, 12.09, 9.96], [5.68, 5.85, 9.97], [3.31, 2.07, 10.08], [0.04, 8.31, 10.08], [5.1, 9.9, 10.36], [4.96, 3.65, 10.36], [0.61, 3.32, 10.87], [2.74, 9.56, 10.87], [3.93, 0.82, 10.91], [6.12, 7.07, 10.92], [2.55, 7.39, 11.54], [0.8, 1.15, 11.54], [5.23, 1.47, 11.67], [4.82, 7.71, 11.68], [0.48, 6.57, 12.04], [2.87, 0.33, 12.03], [2.92, 5.27, 12.28], [0.43, 11.52, 12.28], [4.77, 10.41, 12.68], [5.29, 4.16, 12.68], [0.85, 4.43, 12.75], [2.5, 10.67, 12.75], [6.09, 11.03, 13.42], [3.96, 4.79, 13.42], [2.7, 8.52, 13.49], [0.65, 2.27, 13.49], [5.06, 1.94, 13.97], [4.99, 8.19, 13.97], [0.01, 9.72, 14.16], [3.34, 3.47, 14.16], [5.72, 12.25, 14.42], [4.33, 6.0, 14.42], [0.98, 4.72, 15.0], [2.37, 10.96, 15.0], [6.7, 7.25, 15.25], [3.36, 1.0, 15.25], [1.64, 2.53, 15.44], [1.71, 8.78, 15.44], [4.0, 8.45, 15.92], [6.06, 2.2, 15.92], [0.61, 5.93, 16.0], [2.74, 12.18, 16.0], [5.86, 0.05, 16.67], [4.2, 6.29, 16.67], [1.94, 6.56, 16.74], [1.41, 0.31, 16.74], [3.79, 11.69, 17.14], [6.27, 5.44, 17.14], [6.27, 10.4, 17.34], [3.79, 4.16, 17.34], [1.41, 3.05, 17.74], [1.94, 9.29, 17.74], [4.2, 9.55, 17.82], [5.86, 3.31, 17.82], [2.74, 3.67, 18.49], [0.61, 9.91, 18.49], [6.06, 1.16, 18.56], [4.0, 7.4, 18.56], [1.71, 7.07, 19.04], [1.64, 0.82, 19.04], [3.36, 2.36, 19.23], [6.7, 8.6, 19.23], [2.37, 4.89, 19.48], [0.98, 11.13, 19.48], [4.33, 9.84, 20.07], [5.72, 3.6, 20.07], [3.34, 12.37, 20.32], [0.01, 6.13, 20.32], [4.99, 7.66, 20.51], [5.06, 1.41, 20.51], [0.65, 1.08, 20.99], [2.7, 7.33, 20.99], [3.96, 11.06, 21.06], [6.09, 4.81, 21.06], [2.53, 5.2, 21.76], [0.81, 11.38, 21.73], [5.27, 11.69, 21.83], [4.79, 5.42, 21.87], [0.49, 4.3, 22.14], [2.86, 10.52, 22.12], [2.94, 3.05, 22.46], [0.46, 9.11, 22.31], [4.8, 8.09, 22.82], [5.29, 1.94, 22.81], [0.87, 2.21, 22.83], [2.54, 8.45, 22.92], [6.09, 8.81, 23.47], [4.02, 2.62, 23.59], [2.64, 6.33, 23.7], [0.75, 0.06, 23.58], [5.2, 12.33, 24.22], [4.89, 6.04, 24.31], [6.63, 7.81, 24.65], [3.44, 1.43, 24.53], [5.8, 10.17, 24.26], [4.38, 3.84, 24.57], [0.64, 2.39, 25.06], [2.76, 8.7, 25.23], [0.06, 5.12, 25.13], [3.39, 11.25, 24.89], [1.75, 0.31, 25.52], [1.78, 6.56, 25.79], [3.83, 5.9, 26.24], [6.22, 12.05, 26.19], [0.33, 3.73, 25.91], [3.26, 10.06, 25.97], [6.53, 9.77, 26.31], [3.8, 3.84, 26.79], [1.66, 4.08, 26.77], [1.91, 10.66, 26.77], [4.45, 9.9, 27.08], [5.97, 3.39, 27.11], [6.55, 5.84, 48.76], [5.22, 9.95, 48.5], [4.15, 7.34, 47.52], [5.19, 5.89, 47.67], [1.52, 5.49, 47.43], [3.79, 4.78, 47.82], [3.83, 2.72, 47.02], [4.81, 9.0, 47.21], [5.84, 2.92, 46.96], [1.73, 3.43, 46.68], [4.98, 0.07, 46.65], [6.23, 5.66, 46.24], [3.55, 9.65, 45.99], [6.03, 8.71, 45.93], [0.35, 2.8, 45.77], [1.44, 8.91, 45.49], [1.06, 11.11, 45.8], [3.23, 11.91, 45.43], [6.32, 12.14, 45.63], [1.98, 6.55, 45.45], [3.4, 1.68, 45.14], [0.57, 1.12, 45.23], [3.74, 4.26, 44.51], [0.14, 3.69, 44.28], [5.36, 11.42, 44.27], [3.08, 5.91, 44.17], [6.58, 5.95, 44.11], [4.52, 6.84, 44.0], [4.82, 9.09, 43.98], [3.46, 2.68, 43.73], [2.64, 9.03, 43.58], [0.19, 8.29, 43.48], [2.94, 12.08, 43.28], [1.92, 5.86, 42.89], [4.71, 2.05, 42.63], [2.22, 2.72, 42.53], [1.41, 8.91, 42.37], [0.06, 2.86, 42.2], [0.31, 0.61, 42.09], [4.95, 12.21, 42.05], [1.76, 12.15, 42.02], [6.21, 5.19, 41.95], [4.83, 9.96, 41.81], [1.09, 10.54, 41.73], [4.45, 7.41, 40.98], [1.48, 7.99, 40.89], [2.86, 0.27, 40.75], [5.11, 5.79, 40.69], [1.6, 5.74, 40.65], [3.66, 4.85, 40.61], [3.41, 2.6, 40.51], [4.76, 9.04, 40.34], [5.57, 2.74, 40.17], [1.35, 3.41, 40.07], [5.28, 12.07, 39.87], [6.3, 5.83, 39.43], [3.52, 9.65, 39.22], [6.0, 8.98, 39.12], [0.11, 2.79, 38.96], [1.46, 8.84, 38.78], [1.21, 11.1, 38.68], [3.28, 11.98, 38.64], [6.47, 12.04, 38.6], [2.01, 6.51, 38.54], [3.39, 1.75, 38.4], [0.42, 1.17, 38.31], [3.78, 4.29, 37.56], [0.04, 3.71, 37.48], [5.37, 11.43, 37.34], [3.11, 5.91, 37.28], [6.63, 5.96, 37.24], [4.56, 6.85, 37.21], [4.81, 9.11, 37.09], [3.46, 2.67, 36.92], [2.65, 8.97, 36.76], [0.17, 8.29, 36.66], [2.95, 12.12, 36.46], [1.92, 5.88, 36.01], [4.71, 2.05, 35.81], [2.22, 2.72, 35.71], [1.41, 8.91, 35.54], [0.06, 2.86, 35.37], [0.31, 0.61, 35.27], [4.95, 12.21, 35.23], [1.76, 12.15, 35.19], [6.21, 5.19, 35.13], [4.83, 9.96, 34.98], [1.09, 10.54, 34.9], [4.45, 7.41, 34.16], [1.48, 7.99, 34.07], [2.86, 0.27, 33.93], [5.11, 5.79, 33.86], [1.6, 5.74, 33.83], [3.66, 4.85, 33.79], [3.41, 2.6, 33.68], [4.76, 9.04, 33.51], [5.58, 2.73, 33.29], [1.36, 3.41, 33.31], [5.29, 12.09, 33.02], [6.29, 5.89, 32.6], [3.53, 9.63, 32.34], [5.98, 9.04, 32.3], [0.2, 2.72, 32.17], [1.44, 8.79, 31.97], [1.25, 11.04, 31.87], [3.29, 12.03, 31.77], [6.5, 12.0, 31.78], [2.1, 6.48, 31.75], [3.42, 1.82, 31.5], [0.61, 1.1, 31.6], [4.19, 4.45, 30.58], [0.27, 3.69, 30.72], [5.39, 11.48, 30.51], [3.03, 5.9, 30.34], [6.44, 5.87, 30.46], [4.45, 6.92, 30.12], [4.69, 9.19, 30.31], [3.98, 2.71, 30.1], [2.56, 8.76, 29.84], [0.03, 8.1, 30.09], [3.14, 11.44, 29.58], [1.71, 5.64, 29.25], [5.33, 1.86, 29.38], [2.9, 2.9, 28.77], [1.13, 8.75, 28.88], [0.72, 2.75, 28.75], [0.75, 0.56, 28.42], [5.2, 12.33, 28.29], [1.99, 11.79, 28.32], [0.43, 10.4, 28.66], [0.88, 7.99, 27.34], [3.19, 0.31, 27.35]], "relaxed_positions_A": [[6.11, 12.44, 7.24], [3.95, 6.2, 7.24], [1.37, 5.32, 7.68], [1.98, 11.56, 7.68], [4.15, 11.78, 7.82], [5.9, 5.54, 7.83], [2.78, 5.9, 8.31], [0.57, 12.14, 8.31], [6.0, 3.56, 8.43], [4.06, 9.8, 8.44], [1.89, 9.42, 8.94], [1.46, 3.18, 8.94], [3.22, 4.62, 9.25], [0.14, 10.86, 9.26], [2.46, 7.21, 9.25], [0.9, 0.96, 9.25], [4.38, 12.09, 9.96], [5.68, 5.85, 9.97], [3.31, 2.07, 10.08], [0.04, 8.31, 10.08], [5.1, 9.9, 10.36], [4.96, 3.65, 10.36], [0.61, 3.32, 10.87], [2.74, 9.56, 10.87], [3.93, 0.82, 10.91], [6.12, 7.07, 10.92], [2.55, 7.39, 11.54], [0.8, 1.15, 11.54], [5.23, 1.47, 11.67], [4.82, 7.71, 11.68], [0.48, 6.57, 12.04], [2.87, 0.33, 12.03], [2.92, 5.27, 12.28], [0.43, 11.52, 12.28], [4.77, 10.41, 12.68], [5.29, 4.16, 12.68], [0.85, 4.43, 12.75], [2.5, 10.67, 12.75], [6.09, 11.03, 13.42], [3.96, 4.79, 13.42], [2.7, 8.52, 13.49], [0.65, 2.27, 13.49], [5.06, 1.94, 13.97], [4.99, 8.19, 13.97], [0.01, 9.72, 14.16], [3.34, 3.47, 14.16], [5.72, 12.25, 14.42], [4.33, 6.0, 14.42], [0.98, 4.72, 15.0], [2.37, 10.96, 15.0], [6.7, 7.25, 15.25], [3.36, 1.0, 15.25], [1.64, 2.53, 15.44], [1.71, 8.78, 15.44], [4.0, 8.45, 15.92], [6.06, 2.2, 15.92], [0.61, 5.93, 16.0], [2.74, 12.18, 16.0], [5.86, 0.05, 16.67], [4.2, 6.29, 16.67], [1.94, 6.56, 16.74], [1.41, 0.31, 16.74], [3.79, 11.69, 17.14], [6.27, 5.44, 17.14], [6.27, 10.4, 17.34], [3.79, 4.16, 17.34], [1.41, 3.05, 17.74], [1.94, 9.29, 17.74], [4.2, 9.55, 17.82], [5.86, 3.31, 17.82], [2.74, 3.67, 18.49], [0.61, 9.91, 18.49], [6.06, 1.16, 18.56], [4.0, 7.4, 18.56], [1.71, 7.07, 19.04], [1.64, 0.82, 19.04], [3.36, 2.36, 19.23], [6.7, 8.6, 19.23], [2.37, 4.89, 19.48], [0.98, 11.13, 19.48], [4.33, 9.84, 20.07], [5.72, 3.6, 20.07], [3.34, 12.37, 20.32], [0.01, 6.13, 20.32], [4.99, 7.66, 20.51], [5.06, 1.41, 20.51], [0.65, 1.08, 20.99], [2.7, 7.33, 20.99], [3.96, 11.06, 21.06], [6.09, 4.81, 21.06], [2.53, 5.2, 21.76], [0.82, 11.38, 21.72], [5.27, 11.7, 21.83], [4.79, 5.42, 21.87], [0.49, 4.3, 22.14], [2.86, 10.51, 22.12], [2.94, 3.05, 22.45], [0.46, 9.11, 22.29], [4.79, 8.09, 22.83], [5.29, 1.93, 22.82], [0.87, 2.21, 22.82], [2.54, 8.44, 22.92], [6.09, 8.82, 23.46], [4.02, 2.63, 23.58], [2.64, 6.33, 23.7], [0.76, 0.06, 23.58], [5.21, 12.34, 24.21], [4.88, 6.05, 24.3], [6.64, 7.82, 24.64], [3.44, 1.45, 24.54], [5.8, 10.18, 24.25], [4.39, 3.85, 24.56], [0.61, 2.39, 25.05], [2.77, 8.71, 25.23], [0.06, 5.13, 25.14], [3.39, 11.26, 24.89], [1.75, 0.32, 25.52], [1.78, 6.56, 25.79], [3.83, 5.89, 26.24], [6.23, 12.05, 26.18], [0.32, 3.74, 25.9], [3.26, 10.07, 25.97], [6.53, 9.77, 26.3], [3.79, 3.83, 26.77], [1.65, 4.05, 26.77], [1.92, 10.66, 26.79], [4.47, 9.92, 27.07], [5.95, 3.4, 27.11], [6.56, 5.83, 48.74], [5.22, 9.94, 48.48], [4.15, 7.33, 47.5], [5.19, 5.88, 47.65], [1.53, 5.48, 47.41], [3.79, 4.77, 47.8], [3.84, 2.71, 47.0], [4.81, 8.99, 47.19], [5.85, 2.91, 46.94], [1.74, 3.42, 46.67], [4.98, 0.06, 46.63], [6.23, 5.65, 46.22], [3.55, 9.64, 45.97], [6.04, 8.7, 45.91], [0.36, 2.79, 45.76], [1.45, 8.9, 45.47], [1.07, 11.1, 45.78], [3.24, 11.9, 45.41], [6.33, 12.13, 45.61], [1.98, 6.54, 45.43], [3.4, 1.68, 45.12], [0.57, 1.11, 45.21], [3.75, 4.25, 44.49], [0.14, 3.68, 44.26], [5.37, 11.41, 44.25], [3.09, 5.9, 44.16], [6.59, 5.94, 44.09], [4.52, 6.84, 43.98], [4.83, 9.09, 43.96], [3.47, 2.67, 43.71], [2.64, 9.03, 43.56], [0.19, 8.28, 43.47], [2.95, 12.07, 43.26], [1.92, 5.85, 42.87], [4.71, 2.04, 42.61], [2.22, 2.71, 42.52], [1.41, 8.9, 42.35], [0.07, 2.86, 42.18], [0.31, 0.6, 42.07], [4.96, 12.2, 42.03], [1.76, 12.14, 42.0], [6.22, 5.18, 41.93], [4.83, 9.95, 41.79], [1.1, 10.53, 41.71], [4.46, 7.4, 40.97], [1.49, 7.98, 40.88], [2.86, 0.27, 40.73], [5.12, 5.79, 40.67], [1.6, 5.73, 40.63], [3.66, 4.84, 40.59], [3.42, 2.59, 40.49], [4.77, 9.03, 40.32], [5.58, 2.73, 40.15], [1.36, 3.4, 40.05], [5.28, 12.06, 39.85], [6.31, 5.82, 39.41], [3.52, 9.64, 39.2], [6.01, 8.97, 39.1], [0.12, 2.78, 38.94], [1.46, 8.83, 38.76], [1.22, 11.09, 38.66], [3.28, 11.97, 38.62], [6.47, 12.03, 38.58], [2.02, 6.51, 38.52], [3.4, 1.74, 38.38], [0.43, 1.16, 38.29], [3.78, 4.28, 37.55], [0.05, 3.7, 37.46], [5.37, 11.42, 37.32], [3.12, 5.9, 37.26], [6.63, 5.96, 37.22], [4.57, 6.84, 37.19], [4.82, 9.1, 37.08], [3.47, 2.66, 36.9], [2.66, 8.96, 36.74], [0.17, 8.28, 36.64], [2.96, 12.11, 36.44], [1.93, 5.87, 35.99], [4.71, 2.04, 35.79], [2.22, 2.71, 35.69], [1.41, 8.9, 35.52], [0.07, 2.86, 35.35], [0.31, 0.6, 35.25], [4.96, 12.2, 35.21], [1.76, 12.14, 35.17], [6.22, 5.18, 35.11], [4.83, 9.95, 34.96], [1.1, 10.53, 34.88], [4.46, 7.4, 34.14], [1.49, 7.98, 34.05], [2.86, 0.27, 33.91], [5.12, 5.79, 33.85], [1.6, 5.73, 33.81], [3.66, 4.84, 33.77], [3.42, 2.59, 33.66], [4.77, 9.03, 33.49], [5.59, 2.72, 33.28], [1.36, 3.41, 33.3], [5.29, 12.09, 33.02], [6.3, 5.88, 32.58], [3.53, 9.62, 32.33], [5.99, 9.04, 32.28], [0.2, 2.72, 32.15], [1.44, 8.78, 31.95], [1.26, 11.04, 31.85], [3.3, 12.02, 31.75], [6.51, 11.99, 31.77], [2.12, 6.48, 31.73], [3.42, 1.81, 31.49], [0.61, 1.1, 31.59], [4.2, 4.45, 30.55], [0.28, 3.69, 30.71], [5.39, 11.48, 30.51], [3.03, 5.89, 30.32], [6.44, 5.87, 30.44], [4.45, 6.92, 30.09], [4.7, 9.18, 30.28], [3.98, 2.7, 30.09], [2.55, 8.77, 29.83], [0.02, 8.1, 30.07], [3.14, 11.43, 29.57], [1.7, 5.64, 29.23], [5.33, 1.85, 29.38], [2.89, 2.89, 28.76], [1.12, 8.76, 28.87], [0.71, 2.75, 28.74], [0.77, 0.56, 28.4], [5.22, 12.31, 28.27], [2.01, 11.8, 28.3], [0.41, 10.4, 28.64], [0.88, 7.99, 27.34], [3.22, 0.32, 27.34]], "largest_force_eV_per_A": 0.074}, "notes_on_the_results": {"warnings": ["Alone, the slab of Y₂Ge₂O₇ has states deep in its gap, as a face that isn't fully reconstructed does. Its bare levels, the dipole and the work may therefore be far from a real surface's, and so may the line-up where the crystals hardly bond.", "Alone, the slab of Y₂Ge₂O₇ has rearranged, moving an atom of O by 2.7 Å. Its bare levels are that slab's, and the work is measured against it.", "The joined cell is the search's own, and wasn't started again from the lower bare film, so it may not be the lowest. A lower one would have a higher work, and could have another line-up and dipole.", "The comparison with measurements had each search's own bare slabs and joined cell, so it doesn't test a work that is found this way."]}, "run_times": ["structure search with the learned potential PET-MAD and D3 (260 atoms): 1,509 s on 16 vCPUs (AMD EPYC).", "r²SCAN+rVV10 potentials and edges of a bulk crystal in our DFT code, 2 runs (32 to 44 atoms): 14 to 22 s each on 16 vCPUs (AMD EPYC, Intel Xeon).", "HSE06 band edges of a bulk crystal in our DFT code, 2 runs (32 to 44 atoms): 7 to 17 s each on 60 vCPUs (AMD EPYC).", "r²SCAN+rVV10 relaxation of a slab in our DFT code, 5 runs (128 to 260 atoms): 105 to 781 s each on 16 vCPUs (AMD EPYC, Intel Xeon).", "r²SCAN+rVV10 single point of a slab in our DFT code, 5 runs (128 to 260 atoms): 59 to 288 s each on 16 vCPUs (AMD EPYC, Intel Xeon).", "r²SCAN+rVV10 relaxation of the film that starts from the table's slab in our DFT code (132 atoms): 457 s on 16 vCPUs (Intel Xeon).", "r²SCAN+rVV10 single point of the film that starts from the table's slab in our DFT code (132 atoms): 107 s on 16 vCPUs (Intel Xeon).", "HSE06 band edges of Y₂SiO₅, at listed points and over the zone, in our DFT code (32 atoms): 24 s on 16 vCPUs (Intel Xeon).", "HSE06 band edges of Y₂Ge₂O₇, at listed points and over the zone, in our DFT code (44 atoms): 32 s on 16 vCPUs (AMD EPYC)."]}